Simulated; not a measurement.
{"formula": "Rb4InAsCl12", "space_group": "P4/mmm", "property": "Bader charges", "method": {"name": "r²SCAN+rVV10, with Bader's analysis of the density", "program": "our DFT code", "known_error": "In our tests on over 100 crystals, our DFT code's and VASP's mean charges of an element differed by 0.01 e in the median, and by about 0.3 e at most, in perchlorates, where our DFT code's match a calculation with all the electrons."}, "notes": ["Sites are numbered by element in the order of the structure's list, and are given only where an element's atoms differ by 0.05 e or more.", "A Bader charge is not an oxidation state: in a salt it's usually smaller, and in an alloy it also counts how the atoms share the space.", "Our own script averages the atoms' charges, and gives any maximum of the density on a bond between two like atoms of a non-metal or metalloid to those atoms."], "caution": "The crystal's structure or ground state is in some doubt; see the notes after the results.", "structure": {"cell": {"a": 7.097, "c": 9.693}, "sites": [["Rb", "4i", 0, 0.5, 0.2308], ["In", "1a", 0, 0, 0], ["As", "1d", 0.5, 0.5, 0.5], ["Cl", "2g", 0, 0, 0.2633], ["Cl", "2h", 0.5, 0.5, 0.2669], ["Cl", "4j", 0.2498, 0.2498, 0], ["Cl", "4k", 0.2732, 0.2732, 0.5]], "relaxed_in": "r²SCAN+rVV10", "starting_structure": "a guess, made by putting other elements into another crystal's structure, and relaxing or resizing it with learned potentials"}, "values": {"mean_charges_e": {"Rb": 0.88, "In": 1.72, "As": 1.82, "Cl": -0.59}, "charges_of_unlike_sites_e": {"Cl1": -0.71, "Cl2": -0.45, "Cl3": -0.71, "Cl4": -0.47}, "mean_basin_volumes_Å3": {"Rb": 26.9, "In": 13.3, "As": 9.7, "Cl": 29.8}}, "ground_state": {"method": "r²SCAN+rVV10", "program": "our DFT code", "energy_above_hull_meV_per_atom": 0, "magnetic_order": "none"}, "notes_on_the_results": {"notes": ["The remaining notes are on the crystal's structure and ground state.", "At its size, the gap in r²SCAN+rVV10 is typically 20 to 40% too narrow, by our tests, and can be under half the real one."]}, "run_times": {"this_property": ["Our DFT code, r²SCAN+rVV10 single point with Bader charges (18 atoms, 96 k-points): 42 s on 4 vCPUs (Intel Xeon)."]}}